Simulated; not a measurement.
{"series": "Metals in amorphous GeSe₂", "what_changes": "the metal", "about": "These values are gathered from the members' own records, and the series may have further members that aren't given here. A pair of members is compared in the methods that have both. The methods disagree on it if two put it in opposite orders, each by more than any stated margin, and it's otherwise too close to tell if one is within that margin. Signs are counted likewise. A percentage is null where the mean size is within the margin. Agreement between methods doesn't show that they're right.", "quantities": [{"quantity": "the energy of solution from its own crystal, at the stablest charge with the Fermi level at mid-gap, in eV", "methods_and_checks": ["Plane-wave PAW DFT, at Γ, as means over one to four periodic amorphous cells. The cells were quenched by a learned potential, or built by bond switching with an assumed chemistry and annealed by one, and then relaxed by DFT. r²SCAN found the structures. The other methods are single points at its lowest sites and its one or two highest tops, and may themselves prefer others. DD-PBE0 is PBE0 with 1/ε∞ of exact exchange. The guest is one added atom, and a charge is the whole cell's. No energy of solution was checked against a measurement. Mid-gap is at another absolute energy in each film. A missed site leaves an energy too high, most often for a metal that reacts with the film."], "members": [{"member": "Li", "note": "Its charge is +1. r²SCAN's cells give -1.73, -1.72 and -1.95. The search found the cell lower at mid-gap at charge 0, which has no value. Some have doubts on their site or state.", "r²SCAN": -1.8, "r²SCAN+rVV10": -1.86, "PBEsol": -1.75}, {"member": "Be", "note": "Its charge is 0. r²SCAN's cells give -0.94, -0.95 and -1.57. No lower charge than the stablest was tried. Some have doubts on their site or state.", "r²SCAN": -1.15, "r²SCAN+rVV10": -1.18, "PBEsol": -0.97}, {"member": "Na", "note": "Its charge is +1. r²SCAN's cells give -1.81, -1.78 and -1.98. Some have doubts on their site or state.", "r²SCAN": -1.86, "r²SCAN+rVV10": -1.96, "PBEsol": -1.71}, {"member": "Mg", "note": "Its charge is 0. r²SCAN's cells give -2.81, -2.11 and -2.74. No lower charge than the stablest was tried. Some have doubts on their site or state.", "r²SCAN": -2.55, "r²SCAN+rVV10": -2.64, "PBEsol": -2.45}, {"member": "Al", "note": "The search found the cell lower at mid-gap at charge 0, which has no value. Some have doubts on their site or state.", "r²SCAN": -1.68, "r²SCAN+rVV10": -1.74, "PBEsol": -1.64}, {"member": "K", "note": "Its charge is +1. r²SCAN's cells give -2.57, -2.48 and -2.54. Some have doubts on their site or state.", "r²SCAN": -2.53, "r²SCAN+rVV10": -2.69, "PBEsol": -2.36}, {"member": "Ca", "note": "Its charge is 0. r²SCAN's cells give -4.36, -3.77 and -4.04. No lower charge than the stablest was tried. Some have doubts on their site or state.", "r²SCAN": -4.05, "r²SCAN+rVV10": -4.2, "PBEsol": -3.96}, {"member": "Sc", "note": "Its charge is +1. r²SCAN's cells give -3.63, -3.41 and -4.19. Some have doubts on their site or state.", "r²SCAN": -3.74, "r²SCAN+rVV10": -3.86, "PBEsol": -3.64}, {"member": "Ti", "note": "Its charge is 0. r²SCAN's cells give -2.59, -3.11 and -3.20. No lower charge than the stablest was tried. Some have doubts on their site or state.", "r²SCAN": -2.97, "r²SCAN+rVV10": -3.01, "PBEsol": -2.62}, {"member": "V", "note": "Its charge is 0 in r²SCAN and r²SCAN+rVV10; +1 in PBEsol. r²SCAN's cells give -1.52, -1.24 and -1.75. No lower charge than the stablest was tried. Some have doubts on their site or state.", "r²SCAN": -1.5, "r²SCAN+rVV10": -1.52, "PBEsol": -0.88}, {"member": "Cr", "note": "Its charge is +1. r²SCAN's cells give -0.89, -0.42 and -1.40. Some have doubts on their site or state.", "r²SCAN": -0.9, "r²SCAN+rVV10": -0.94, "PBEsol": -0.38}, {"member": "Mn", "note": "Its charge is 0. r²SCAN's cells give -1.00, -1.11 and -1.72. No lower charge than the stablest was tried. Some have doubts on their site or state.", "r²SCAN": -1.28, "r²SCAN+rVV10": -1.32}, {"member": "Fe", "note": "Its charge is 0. r²SCAN's cells give -0.50, -0.04 and -0.62. Some have doubts on their site or state.", "r²SCAN": -0.39, "r²SCAN+rVV10": -0.39, "PBEsol": 0.28}, {"member": "Co", "note": "Its charge is 0. r²SCAN's cells give -0.60, -0.01 and -0.55. Some have doubts on their site or state.", "r²SCAN": -0.39, "r²SCAN+rVV10": -0.37, "PBEsol": -0.11}, {"member": "Cu", "note": "Its charge is −1. r²SCAN's cells give 0.02, 0.00 and 0.10. No lower charge than the stablest was tried. Some have doubts on their site or state.", "r²SCAN": 0.04, "r²SCAN+rVV10": 0.01}, {"member": "Zn", "note": "Its charge is 0. r²SCAN's cells give -0.73, -0.67 and -1.50. No lower charge than the stablest was tried. Some have doubts on their site or state.", "r²SCAN": -0.97, "r²SCAN+rVV10": -1.02, "PBEsol": -0.94}, {"member": "Ga", "note": "Its charge is +1. r²SCAN's cells give -0.77, -0.46 and -0.89. The search found the cell lower at mid-gap at charge 0, which has no value. Some have doubts on their site or state.", "r²SCAN": -0.7, "r²SCAN+rVV10": -0.79, "PBEsol": -0.79}, {"member": "Ge", "note": "Its charge is 0. r²SCAN's cells give -0.03, 0.05 and -0.54. No lower charge than the stablest was tried. Some have doubts on their site or state.", "r²SCAN": -0.17, "r²SCAN+rVV10": -0.27, "PBEsol": -0.24}, {"member": "Rb", "note": "Its charge is +1. r²SCAN's cells give -2.66, -2.59 and -2.63. Some have doubts on their site or state.", "r²SCAN": -2.63, "r²SCAN+rVV10": -2.82, "PBEsol": -2.41}, {"member": "Sr", "note": "Its charge is 0. r²SCAN's cells give -4.65, -4.12 and -4.16. No lower charge than the stablest was tried. Some have doubts on their site or state.", "r²SCAN": -4.31, "r²SCAN+rVV10": -4.51, "PBEsol": -4.05}, {"member": "Y", "note": "Its charge is +1. r²SCAN's cells give -4.21, -4.04 and -4.67. Some have doubts on their site or state.", "r²SCAN": -4.31, "r²SCAN+rVV10": -4.45, "PBEsol": -4.19}, {"member": "Zr", "note": "Its charge is 0. r²SCAN's cells give -3.14, -4.39 and -3.97. No lower charge than the stablest was tried. Some have doubts on their site or state.", "r²SCAN": -3.84, "r²SCAN+rVV10": -3.91, "PBEsol": -3.43}, {"member": "Nb", "note": "Its charge is 0. r²SCAN's cells give -1.45, -1.14 and -1.45. No lower charge than the stablest was tried. Some have doubts on their site or state.", "r²SCAN": -1.35, "PBEsol": -1.36}, {"member": "Mo", "note": "Its charge is 0. r²SCAN's cells give -0.08, 0.27 and -0.64. No lower charge than the stablest was tried. Some have doubts on their site or state.", "r²SCAN": -0.15, "r²SCAN+rVV10": -0.15, "PBEsol": -0.16}, {"member": "Ru", "note": "Its charge is 0. r²SCAN's cells give -0.73, -0.34 and -0.01. Some have doubts on their site or state.", "r²SCAN": -0.36, "r²SCAN+rVV10": -0.33, "PBEsol": -0.38}, {"member": "Rh", "note": "Its charge is 0 in r²SCAN and r²SCAN+rVV10; +1 in PBEsol. r²SCAN's cells give -1.09, -0.88 and -0.51. Some have doubts on their site or state.", "r²SCAN": -0.83, "r²SCAN+rVV10": -0.8, "PBEsol": -0.88}, {"member": "Pd", "note": "Its charge is 0. r²SCAN's cells give -0.80, -0.29 and -0.19. Some have doubts on their site or state.", "r²SCAN": -0.43, "r²SCAN+rVV10": -0.44, "PBEsol": -0.6}, {"member": "Ag", "note": "Its charge is −1. r²SCAN's cells give -0.44, 0.08 and 0.08. No lower charge than the stablest was tried. Some have doubts on their site or state.", "r²SCAN+rVV10": -0.13, "PBEsol": -0.01}, {"member": "Cd", "note": "Its charge is 0. r²SCAN's cells give -1.33, -0.77 and -1.34. No lower charge than the stablest was tried. Some have doubts on their site or state.", "r²SCAN": -1.15, "r²SCAN+rVV10": -1.23, "PBEsol": -1.1}, {"member": "In", "note": "Some have doubts on their site or state.", "r²SCAN": -0.7, "r²SCAN+rVV10": -0.8, "PBEsol": -0.64}, {"member": "Sn", "note": "Its charge is 0. r²SCAN's cells give -0.40, -0.61 and -0.86. No lower charge than the stablest was tried. Some have doubts on their site or state.", "r²SCAN+rVV10": -0.72, "PBEsol": -0.54}, {"member": "Sb", "note": "Its charge is −1. r²SCAN's cells give -0.26, 0.14 and -0.40. No lower charge than the stablest was tried. Some have doubts on their site or state.", "r²SCAN": -0.17, "r²SCAN+rVV10": -0.31, "PBEsol": -0.21}, {"member": "Cs", "note": "Its charge is +1. r²SCAN's cells give -2.74, -2.72 and -2.87. Some have doubts on their site or state.", "r²SCAN": -2.78, "r²SCAN+rVV10": -3.05, "PBEsol": -2.59}, {"member": "Ba", "note": "Its charge is 0. r²SCAN's cells give -4.50, -4.46 and -4.73. No lower charge than the stablest was tried. Some have doubts on their site or state.", "r²SCAN": -4.57, "r²SCAN+rVV10": -4.79, "PBEsol": -4.19}, {"member": "La", "note": "Its charge is +1. r²SCAN's cells give -5.25, -4.63 and -4.99. Some have doubts on their site or state.", "r²SCAN": -4.96, "r²SCAN+rVV10": -5.12, "PBEsol": -4.68}, {"member": "Hf", "note": "Its charge is 0. r²SCAN's cells give -2.87, -2.92 and -3.81. No lower charge than the stablest was tried. Some have doubts on their site or state.", "r²SCAN": -3.2, "r²SCAN+rVV10": -3.27, "PBEsol": -3.02}, {"member": "Ta", "note": "The search found the cell lower at mid-gap at charge 0, which has no value. Some have doubts on their site or state.", "r²SCAN": -1.17, "r²SCAN+rVV10": -1.18, "PBEsol": -1.16}, {"member": "W", "note": "Its charge is 0. r²SCAN's cells give -0.03, -0.18 and -0.42. No lower charge than the stablest was tried. Some have doubts on their site or state.", "r²SCAN": -0.21, "r²SCAN+rVV10": -0.17}, {"member": "Re", "note": "Its charge is 0. r²SCAN's cells give 0.84, 1.30 and 0.00. No lower charge than the stablest was tried. Some have doubts on their site or state.", "r²SCAN": 0.71, "r²SCAN+rVV10": 0.74, "PBEsol": 0.58}, {"member": "Os", "note": "Its charge is 0. r²SCAN's cells give 0.16, 0.68 and 0.71. Some have doubts on their site or state.", "r²SCAN": 0.52, "r²SCAN+rVV10": 0.6, "PBEsol": 0.45}, {"member": "Ir", "note": "Its charge is 0 in r²SCAN and r²SCAN+rVV10; +1 in PBEsol. r²SCAN's cells give -0.57, -0.46 and -0.49. Some have doubts on their site or state.", "r²SCAN": -0.51, "r²SCAN+rVV10": -0.43, "PBEsol": -0.5}, {"member": "Pt", "note": "Its charge is 0. r²SCAN's cells give -0.96, -0.50 and -0.21. Some have doubts on their site or state.", "r²SCAN": -0.56, "r²SCAN+rVV10": -0.51, "PBEsol": -0.57}, {"member": "Au", "note": "Its charge is −1 in r²SCAN and r²SCAN+rVV10; +1 in PBEsol. r²SCAN's cells give 0.37, 0.23 and 0.14. No lower charge than the stablest was tried. Some have doubts on their site or state.", "r²SCAN": 0.25, "r²SCAN+rVV10": 0.27, "PBEsol": 0.26}, {"member": "Tl", "note": "Its charge is +1. r²SCAN's cells give -0.77, -0.63 and -0.85. Some have doubts on their site or state.", "r²SCAN": -0.75, "PBEsol": -0.66}, {"member": "Pb", "note": "Its charge is 0. r²SCAN's cells give -0.64, -0.94 and -0.89. No lower charge than the stablest was tried. Some have doubts on their site or state.", "r²SCAN": -0.82, "r²SCAN+rVV10": -0.93, "PBEsol": -0.7}, {"member": "Bi", "note": "Its charge is −1. r²SCAN's cells give -0.36, -0.05 and -0.62. No lower charge than the stablest was tried. Some have doubts on their site or state.", "r²SCAN": -0.34, "r²SCAN+rVV10": -0.5}]}, {"quantity": "the energy of solution from the free atom, at the stablest charge with the Fermi level at mid-gap, in eV", "methods_and_checks": ["Plane-wave PAW DFT, at Γ, as means over one to four periodic amorphous cells. The cells were quenched by a learned potential, or built by bond switching with an assumed chemistry and annealed by one, and then relaxed by DFT. r²SCAN found the structures. The other methods are single points at its lowest sites and its one or two highest tops, and may themselves prefer others. DD-PBE0 is PBE0 with 1/ε∞ of exact exchange. The guest is one added atom, and a charge is the whole cell's. No energy of solution was checked against a measurement. Mid-gap is at another absolute energy in each film. A missed site leaves an energy too high, most often for a metal that reacts with the film."], "members": [{"member": "Li", "note": "Its charge is +1. r²SCAN's cells give -3.31, -3.29 and -3.53. The search found the cell lower at mid-gap at charge 0, which has no value. Some have doubts on their site or state.", "r²SCAN": -3.38, "r²SCAN+rVV10": -3.48, "PBEsol": -3.43, "HSE06": -3.32, "DD-PBE0": -3.3}, {"member": "Be", "note": "Its charge is 0. r²SCAN's cells give -4.74, -4.74 and -5.37. No lower charge than the stablest was tried. Some have doubts on their site or state.", "r²SCAN": -4.95, "r²SCAN+rVV10": -5.07, "PBEsol": -4.95, "HSE06": -4.81, "DD-PBE0": -4.76}, {"member": "Na", "note": "Its charge is +1. r²SCAN's cells give -2.89, -2.85 and -3.06. Some have doubts on their site or state.", "r²SCAN": -2.94, "r²SCAN+rVV10": -3.09, "PBEsol": -2.86, "HSE06": -2.77, "DD-PBE0": -2.74}, {"member": "Mg", "note": "Its charge is 0. r²SCAN's cells give -4.52, -3.82 and -4.45. No lower charge than the stablest was tried. Some have doubts on their site or state.", "r²SCAN": -4.26, "r²SCAN+rVV10": -4.46, "PBEsol": -4.16, "HSE06": -3.97, "DD-PBE0": -3.92}, {"member": "Al", "note": "Its charge is +1. r²SCAN's cells give -5.12, -4.85 and -5.82. The search found the cell lower at mid-gap at charge 0, which has no value. Some have doubts on their site or state.", "r²SCAN": -5.26, "r²SCAN+rVV10": -5.48, "PBEsol": -5.45, "HSE06": -5.11, "DD-PBE0": -5.07}, {"member": "K", "note": "Its charge is +1. r²SCAN's cells give -3.41, -3.33 and -3.39. Some have doubts on their site or state.", "r²SCAN": -3.38, "r²SCAN+rVV10": -3.61, "PBEsol": -3.29, "HSE06": -3.17, "DD-PBE0": -3.14}, {"member": "Ca", "note": "Its charge is 0. r²SCAN's cells give -6.46, -5.87 and -6.15. No lower charge than the stablest was tried. Some have doubts on their site or state.", "r²SCAN": -6.16, "r²SCAN+rVV10": -6.44, "PBEsol": -6.06, "HSE06": -5.68, "DD-PBE0": -5.64}, {"member": "Sc", "note": "Its charge is +1. r²SCAN's cells give -7.64, -7.42 and -8.20. Some have doubts on their site or state.", "r²SCAN": -7.75, "r²SCAN+rVV10": -8.05, "PBEsol": -8.17, "HSE06": -7.3, "DD-PBE0": -7.35}, {"member": "Ti", "note": "Its charge is 0. r²SCAN's cells give -7.24, -7.75 and -7.84. No lower charge than the stablest was tried. Some have doubts on their site or state.", "r²SCAN": -7.61, "r²SCAN+rVV10": -7.88, "PBEsol": -8.45, "HSE06": -6.93, "DD-PBE0": -7.22}, {"member": "V", "note": "Its charge is 0 in r²SCAN, r²SCAN+rVV10, HSE06 and DD-PBE0; +1 in PBEsol. r²SCAN's cells give -6.17, -5.89 and -6.40. No lower charge than the stablest was tried. Some have doubts on their site or state.", "r²SCAN": -6.15, "r²SCAN+rVV10": -6.44, "PBEsol": -6.85, "HSE06": -5.59, "DD-PBE0": -5.71}, {"member": "Cr", "note": "Its charge is +1. r²SCAN's cells give -4.38, -3.91 and -4.89. Some have doubts on their site or state.", "r²SCAN": -4.39, "r²SCAN+rVV10": -4.68, "PBEsol": -5.12, "HSE06": -3.8, "DD-PBE0": -3.95}, {"member": "Mn", "note": "Its charge is 0. r²SCAN's cells give -4.22, -4.33 and -4.94. No lower charge than the stablest was tried. Some have doubts on their site or state.", "r²SCAN": -4.5, "r²SCAN+rVV10": -4.77, "PBEsol": -4.78, "HSE06": -4.02, "DD-PBE0": -4.05}, {"member": "Fe", "note": "Its charge is 0. r²SCAN's cells give -5.13, -4.67 and -5.24. Some have doubts on their site or state.", "r²SCAN": -5.01, "r²SCAN+rVV10": -5.27, "PBEsol": -5.38, "HSE06": -4.43, "DD-PBE0": -4.52}, {"member": "Co", "note": "Its charge is 0. r²SCAN's cells give -5.23, -4.64 and -5.17. Some have doubts on their site or state.", "r²SCAN": -5.01, "r²SCAN+rVV10": -5.27, "PBEsol": -5.93, "HSE06": -4.07, "DD-PBE0": -4.36}, {"member": "Cu", "note": "Its charge is −1. r²SCAN's cells give -3.88, -3.90 and -3.80. No lower charge than the stablest was tried. Some have doubts on their site or state.", "r²SCAN": -3.86, "r²SCAN+rVV10": -4.12, "PBEsol": -4.12, "HSE06": -3.2, "DD-PBE0": -3.27}, {"member": "Zn", "note": "Its charge is 0. r²SCAN's cells give -2.21, -2.15 and -2.98. No lower charge than the stablest was tried. Some have doubts on their site or state.", "r²SCAN": -2.44, "r²SCAN+rVV10": -2.7, "PBEsol": -2.52, "HSE06": -2.17, "DD-PBE0": -2.09}, {"member": "Ga", "note": "Its charge is +1. r²SCAN's cells give -3.61, -3.30 and -3.73. The search found the cell lower at mid-gap at charge 0, which has no value. Some have doubts on their site or state.", "r²SCAN": -3.54, "r²SCAN+rVV10": -3.82, "PBEsol": -3.85, "HSE06": -3.38, "DD-PBE0": -3.33}, {"member": "Ge", "note": "Its charge is 0. r²SCAN's cells give -3.91, -3.82 and -4.42. No lower charge than the stablest was tried. Some have doubts on their site or state.", "r²SCAN": -4.05, "r²SCAN+rVV10": -4.33, "PBEsol": -4.39, "HSE06": -3.85, "DD-PBE0": -3.86}, {"member": "Rb", "note": "Its charge is +1. r²SCAN's cells give -3.40, -3.33 and -3.37. Some have doubts on their site or state.", "r²SCAN": -3.37, "r²SCAN+rVV10": -3.65, "PBEsol": -3.24, "HSE06": -3.14, "DD-PBE0": -3.11}, {"member": "Sr", "note": "Its charge is 0. r²SCAN's cells give -6.48, -5.95 and -5.99. No lower charge than the stablest was tried. Some have doubts on their site or state.", "r²SCAN": -6.14, "r²SCAN+rVV10": -6.49, "PBEsol": -5.86, "HSE06": -5.61, "DD-PBE0": -5.57}, {"member": "Y", "note": "Its charge is +1. r²SCAN's cells give -8.32, -8.15 and -8.78. Some have doubts on their site or state.", "r²SCAN": -8.42, "r²SCAN+rVV10": -8.79, "PBEsol": -8.81, "HSE06": -8.23, "DD-PBE0": -8.18}, {"member": "Zr", "note": "Its charge is 0. r²SCAN's cells give -8.81, -10.06 and -9.64. No lower charge than the stablest was tried. Some have doubts on their site or state.", "r²SCAN": -9.5, "r²SCAN+rVV10": -9.87, "PBEsol": -10.22, "HSE06": -9.38, "DD-PBE0": -9.44}, {"member": "Nb", "note": "Its charge is 0. r²SCAN's cells give -7.87, -7.56 and -7.87. No lower charge than the stablest was tried. Some have doubts on their site or state.", "r²SCAN": -7.77, "r²SCAN+rVV10": -8.16, "PBEsol": -9.07, "HSE06": -7.42, "DD-PBE0": -7.61}, {"member": "Mo", "note": "Its charge is 0. r²SCAN's cells give -5.70, -5.35 and -6.25. No lower charge than the stablest was tried. Some have doubts on their site or state.", "r²SCAN": -5.77, "r²SCAN+rVV10": -6.14, "PBEsol": -7.28, "HSE06": -5.31, "DD-PBE0": -5.58}, {"member": "Ru", "note": "Its charge is 0. r²SCAN's cells give -7.00, -6.61 and -6.29. Some have doubts on their site or state.", "r²SCAN": -6.63, "r²SCAN+rVV10": -7.0, "PBEsol": -8.15, "HSE06": -5.95, "DD-PBE0": -6.19}, {"member": "Rh", "note": "Its charge is 0 in r²SCAN and r²SCAN+rVV10; +1 in PBEsol, HSE06 and DD-PBE0. r²SCAN's cells give -6.49, -6.29 and -5.92. Some have doubts on their site or state.", "r²SCAN": -6.23, "r²SCAN+rVV10": -6.59, "PBEsol": -7.56, "HSE06": -5.59, "DD-PBE0": -5.8}, {"member": "Pd", "note": "Its charge is 0. r²SCAN's cells give -4.90, -4.38 and -4.29. Some have doubts on their site or state.", "r²SCAN": -4.52, "r²SCAN+rVV10": -4.88, "PBEsol": -5.04, "HSE06": -3.64, "DD-PBE0": -3.75}, {"member": "Ag", "note": "Its charge is −1. r²SCAN's cells give -3.32, -2.80 and -2.79. No lower charge than the stablest was tried. Some have doubts on their site or state.", "r²SCAN": -2.97, "r²SCAN+rVV10": -3.3, "PBEsol": -3.09, "HSE06": -2.49, "DD-PBE0": -2.51}, {"member": "Cd", "note": "Its charge is 0. r²SCAN's cells give -2.40, -1.84 and -2.41. No lower charge than the stablest was tried. Some have doubts on their site or state.", "r²SCAN": -2.22, "r²SCAN+rVV10": -2.56, "PBEsol": -2.29, "HSE06": -1.94, "DD-PBE0": -1.88}, {"member": "In", "note": "Its charge is +1. r²SCAN's cells give -2.79, -2.68 and -3.81. Some have doubts on their site or state.", "r²SCAN": -3.09, "r²SCAN+rVV10": -3.44, "PBEsol": -3.36, "HSE06": -2.9, "DD-PBE0": -2.84}, {"member": "Sn", "note": "Its charge is 0. r²SCAN's cells give -3.53, -3.74 and -3.99. No lower charge than the stablest was tried. Some have doubts on their site or state.", "r²SCAN": -3.75, "r²SCAN+rVV10": -4.11, "PBEsol": -4.11, "HSE06": -3.57, "DD-PBE0": -3.57}, {"member": "Sb", "note": "Its charge is −1. r²SCAN's cells give -2.80, -2.40 and -2.94. No lower charge than the stablest was tried. Some have doubts on their site or state.", "r²SCAN": -2.71, "r²SCAN+rVV10": -3.1, "PBEsol": -3.31, "HSE06": -2.5, "DD-PBE0": -2.55}, {"member": "Cs", "note": "Its charge is +1. r²SCAN's cells give -3.42, -3.39 and -3.55. Some have doubts on their site or state.", "r²SCAN": -3.45, "r²SCAN+rVV10": -3.81, "PBEsol": -3.37, "HSE06": -3.21, "DD-PBE0": -3.17}, {"member": "Ba", "note": "Its charge is 0. r²SCAN's cells give -6.52, -6.47 and -6.75. No lower charge than the stablest was tried. Some have doubts on their site or state.", "r²SCAN": -6.58, "r²SCAN+rVV10": -6.98, "PBEsol": -6.31, "HSE06": -6.05, "DD-PBE0": -6.02}, {"member": "La", "note": "Its charge is +1. r²SCAN's cells give -9.18, -8.56 and -8.92. Some have doubts on their site or state.", "r²SCAN": -8.89, "r²SCAN+rVV10": -9.34, "PBEsol": -9.43, "HSE06": -8.73, "DD-PBE0": -8.68}, {"member": "Hf", "note": "Its charge is 0. r²SCAN's cells give -9.23, -9.29 and -10.17. No lower charge than the stablest was tried. Some have doubts on their site or state.", "r²SCAN": -9.56, "r²SCAN+rVV10": -9.96, "PBEsol": -10.08, "HSE06": -9.26, "DD-PBE0": -9.29}, {"member": "Ta", "note": "Its charge is +1. r²SCAN's cells give -8.97, -8.81 and -9.47. The search found the cell lower at mid-gap at charge 0, which has no value. Some have doubts on their site or state.", "r²SCAN": -9.08, "r²SCAN+rVV10": -9.49, "PBEsol": -10.09, "HSE06": -8.64, "DD-PBE0": -8.81}, {"member": "W", "note": "Its charge is 0. r²SCAN's cells give -7.95, -8.10 and -8.35. No lower charge than the stablest was tried. Some have doubts on their site or state.", "r²SCAN": -8.13, "r²SCAN+rVV10": -8.53, "PBEsol": -9.28, "HSE06": -7.56, "DD-PBE0": -7.82}, {"member": "Re", "note": "Its charge is 0. r²SCAN's cells give -6.66, -6.20 and -7.50. No lower charge than the stablest was tried. Some have doubts on their site or state.", "r²SCAN": -6.79, "r²SCAN+rVV10": -7.22, "PBEsol": -8.21, "HSE06": -6.04, "DD-PBE0": -6.29}, {"member": "Os", "note": "Its charge is 0. r²SCAN's cells give -7.93, -7.40 and -7.38. Some have doubts on their site or state.", "r²SCAN": -7.57, "r²SCAN+rVV10": -7.97, "PBEsol": -9.01, "HSE06": -7.05, "DD-PBE0": -7.22}, {"member": "Ir", "note": "Its charge is 0 in r²SCAN and r²SCAN+rVV10; +1 in PBEsol, HSE06 and DD-PBE0. r²SCAN's cells give -7.68, -7.56 and -7.59. Some have doubts on their site or state.", "r²SCAN": -7.61, "r²SCAN+rVV10": -8.01, "PBEsol": -8.88, "HSE06": -7.21, "DD-PBE0": -7.32}, {"member": "Pt", "note": "Its charge is 0. r²SCAN's cells give -6.63, -6.17 and -5.88. Some have doubts on their site or state.", "r²SCAN": -6.22, "r²SCAN+rVV10": -6.62, "PBEsol": -6.98, "HSE06": -5.6, "DD-PBE0": -5.67}, {"member": "Au", "note": "Its charge is −1 in r²SCAN, r²SCAN+rVV10, HSE06 and DD-PBE0; +1 in PBEsol. r²SCAN's cells give -3.06, -3.19 and -3.28. No lower charge than the stablest was tried. Some have doubts on their site or state.", "r²SCAN": -3.18, "r²SCAN+rVV10": -3.55, "PBEsol": -3.47, "HSE06": -2.61, "DD-PBE0": -2.64}, {"member": "Tl", "note": "Its charge is +1. r²SCAN's cells give -2.85, -2.71 and -2.93. Some have doubts on their site or state.", "r²SCAN": -2.83, "r²SCAN+rVV10": -3.2, "PBEsol": -3.05, "HSE06": -2.63, "DD-PBE0": -2.63}, {"member": "Pb", "note": "Its charge is 0. r²SCAN's cells give -3.45, -3.76 and -3.71. No lower charge than the stablest was tried. Some have doubts on their site or state.", "r²SCAN": -3.64, "r²SCAN+rVV10": -4.03, "PBEsol": -4.04, "HSE06": -3.45, "DD-PBE0": -3.45}, {"member": "Bi", "note": "Its charge is −1. r²SCAN's cells give -2.64, -2.33 and -2.90. No lower charge than the stablest was tried. Some have doubts on their site or state.", "r²SCAN": -2.62, "r²SCAN+rVV10": -3.05, "PBEsol": -3.31, "HSE06": -2.42, "DD-PBE0": -2.5}], "agreement": {"margin": 0.2, "all methods": {"on_each_member's_sign": {"agree": 46, "disagree": 0}, "on_each_pair's_order": {"agree": 899, "disagree": 29, "too_close_to_tell": 107}}, "r²SCAN+rVV10 against r²SCAN": {"on_each_member's_sign": {"agree": 46, "disagree": 0}, "on_each_pair's_order": {"agree": 966, "disagree": 0, "too_close_to_tell": 69}, "mean_difference": -0.324, "mean_absolute_difference_as_percent_of_the_mean_size": 6.1, "mean_absolute_difference_in_changes_between_members_as_percent_of_their_mean_size": 3.7}, "PBEsol against r²SCAN": {"on_each_member's_sign": {"agree": 46, "disagree": 0}, "on_each_pair's_order": {"agree": 923, "disagree": 17, "too_close_to_tell": 95}, "mean_difference": -0.495, "mean_absolute_difference_as_percent_of_the_mean_size": 10.3, "mean_absolute_difference_in_changes_between_members_as_percent_of_their_mean_size": 23.6}, "HSE06 against r²SCAN": {"on_each_member's_sign": {"agree": 46, "disagree": 0}, "on_each_pair's_order": {"agree": 949, "disagree": 3, "too_close_to_tell": 83}, "mean_difference": 0.395, "mean_absolute_difference_as_percent_of_the_mean_size": 7.5, "mean_absolute_difference_in_changes_between_members_as_percent_of_their_mean_size": 10.1}, "DD-PBE0 against r²SCAN": {"on_each_member's_sign": {"agree": 46, "disagree": 0}, "on_each_pair's_order": {"agree": 950, "disagree": 0, "too_close_to_tell": 85}, "mean_difference": 0.337, "mean_absolute_difference_as_percent_of_the_mean_size": 6.4, "mean_absolute_difference_in_changes_between_members_as_percent_of_their_mean_size": 7.6}}}]}